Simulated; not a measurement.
{"series": "Competing phases: perovskite BaZrO₃ with n times 1 Sn for Zr, with its cations in a quasi-random order, stress-free", "what_changes": "the share", "about": "These values are gathered from the members' own records, and the series may have further members that aren't given here. A pair of members is compared in the methods that have both. The methods disagree on it if two put it in opposite orders, each by more than any stated margin, and it's otherwise too close to tell if one is within that margin. Signs are counted likewise. A percentage is null where the mean size is within the margin. Agreement between methods doesn't show that they're right.", "quantities": [{"quantity": "its energy over the compounds into which it could split, in meV per formula unit", "methods_and_checks": ["DFT in VASP at 0 K, in small ordered cells, from structures that the learned potential PET-MAD proposed. Each functional has its own relaxations, but for HSE06, which is on the r²SCAN+rVV10 structures. For such cells it has no check against measurements. A doped cell is one arrangement in one shape of cell, either of which can decide the sign of a change."], "members": [{"member": "n = 2 in 8 formula units, Ba₈Zr₆Sn₂O₂₄", "note": "As the cell repeats, its added Sn atoms form endless rows of sites under 4 Å apart.", "r²SCAN+rVV10": -41.8, "PBEsol": -48.8, "LDA": -49.3, "HSE06": -38.8}, {"member": "n = 4 in 8 formula units, Ba₈Zr₄Sn₄O₂₄", "note": "As the cell repeats, its added Sn atoms form an endless network of sites under 4 Å apart.", "r²SCAN+rVV10": -69.1, "PBEsol": -78.5, "LDA": -79.2, "HSE06": -62.9}, {"member": "n = 6 in 8 formula units, Ba₈Zr₂Sn₆O₂₄", "note": "As the cell repeats, its remaining Zr atoms form endless rows of sites under 4 Å apart.", "r²SCAN+rVV10": -53.6, "PBEsol": -61.1, "LDA": -61.9, "HSE06": -48.3}], "agreement": {"margin": 1.5, "all methods": {"on_each_member's_sign": {"agree": 3, "disagree": 0}, "on_each_pair's_order": {"agree": 3, "disagree": 0}}, "PBEsol against r²SCAN+rVV10": {"on_each_member's_sign": {"agree": 3, "disagree": 0}, "on_each_pair's_order": {"agree": 3, "disagree": 0}, "mean_difference": -7.97, "mean_absolute_difference_as_percent_of_the_mean_size": 14.5, "mean_absolute_difference_in_changes_between_members_as_percent_of_their_mean_size": 8.8}, "LDA against r²SCAN+rVV10": {"on_each_member's_sign": {"agree": 3, "disagree": 0}, "on_each_pair's_order": {"agree": 3, "disagree": 0}, "mean_difference": -8.63, "mean_absolute_difference_as_percent_of_the_mean_size": 15.7, "mean_absolute_difference_in_changes_between_members_as_percent_of_their_mean_size": 9.5}, "HSE06 against r²SCAN+rVV10": {"on_each_member's_sign": {"agree": 3, "disagree": 0}, "on_each_pair's_order": {"agree": 3, "disagree": 0}, "mean_difference": 4.83, "mean_absolute_difference_as_percent_of_the_mean_size": 8.8, "mean_absolute_difference_in_changes_between_members_as_percent_of_their_mean_size": 11.7}}}]}